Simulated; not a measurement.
{"step": "HCl* → Cl* + H*", "face": "hexagonal MoSi₂(10-11)", "method": "r²SCAN+rVV10 single points in two plane-wave PAW programs, our DFT code and VASP 6.6.1 (at 600 eV, mostly on its GW or hard potentials, with real-space projectors and from a rough start in RPBE), on a saddle and the minima on its two sides, as rev-vdW-DF2 made them from a learned potential's path. They share the slab of 60 atoms, the k-mesh and the smearing. Both values are without spin, so that they can be compared. rev-vdW-DF2 found no moment at the saddle, though r²SCAN may have a lower, magnetic state. The minima needn't be the lowest states of the reactants and products, and a star marks what is adsorbed. This tests the programs, and says nothing of the functional's own error.", "bonded": {"before": "no bond to the slab", "top": "Cl to 1 Si", "after": "Cl to 1 Si; H to 1 Mo and 1 Si"}, "top_above_the_minimum_before_it_eV": {"our DFT code": 0.203, "VASP": 0.211, "difference": "0.008 eV, 3.9% of their mean size"}, "top_above_the_minimum_after_it_eV": {"our DFT code": 1.573, "VASP": 1.574, "difference": "0.001 eV, 0.1% of their mean size"}, "run_times": ["r²SCAN+rVV10 single point on a slab in our DFT code, with a search for lower electronic states, 3 runs (62 atoms): 68 to 217 s each on 16 vCPUs (AMD EPYC, Intel Xeon)."]}